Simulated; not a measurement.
{"property": "migration barrier, by several methods", "host": "La2O3", "host_structure": "hexagonal", "defect": "vacancy of La", "charge": -3, "unpaired_electrons": 0, "definition": "One hop of an atom of La into the fully charged vacancy, over the shortest distance between two sites of that element (in r²SCAN's perfect crystal, 3.77 Å), counted from the lower of its two ends. It had one elastic band, and no other path or form was sought, so it needn't be the barrier to long-range diffusion. That charge needn't be the stable one. This hop runs at 37° to the c axis, which lies along z.", "in_every_method": "The structures are r²SCAN's, in fixed supercells on the host's r²SCAN lattice, and the other methods' values are at those. A method shares the doubts of those that it builds on. There is no zero-point, thermal or spin–orbit term, and the two functionals have no added dispersion term. The supercells have no spin polarisation. A charged cell has a uniform background, and no correction, which would nearly cancel in a barrier.", "check_against_measurements": "The measured barriers were in cubic halides, LiH, MgO and SrTiO₃, and all but one were under 1 eV, so they say little of other oxides, nitrides or higher charges, whose errors may be several times as large.", "methods": [{"method": "r²SCAN", "program": "dft", "how": "Plane-wave PAW DFT at 520 eV, in 240 sites. The structures were relaxed with Γ alone, and the value is from single points with one mean-value k-point.", "known_error": "It missed 18 measured barriers of vacancies in simple salts and oxides by 0.10 eV on average (at worst 0.34 too low).", "barrier_eV": 1.83, "energies_of_the_band's_images_as_relaxed_eV": [0.0, 0.24, 0.8, 1.83, 0.8, 0.24, 0.0]}, {"method": "HSE06", "program": "dft", "how": "r²SCAN's value, plus the change from r²SCAN to HSE06 in self-consistent single points, in 90 sites at 520 eV with 2×2×2 k-points.", "known_error": "It missed 18 measured barriers of vacancies in simple salts and oxides by 0.12 eV on average (at worst 0.38 too low).", "barrier_eV": 1.73}, {"method": "RPA+ on r²SCAN's orbitals", "program": "dft", "how": "r²SCAN's value, plus the change from r²SCAN to exact exchange with random-phase correlation and a local short-range correction, evaluated once on r²SCAN's orbitals. That is for the whole cell of 90 sites at 500 eV, without the cores' correlation, at the one k-point (½, ½, 0).", "known_error": "It missed 18 measured barriers of vacancies in simple salts and oxides by 0.09 eV on average (at worst 0.33 too low). Another k-point moved its change by up to 0.24 eV in a test with a small gap, and by 0.03 or less in four others.", "barrier_eV": 2.1, "each_run_with_its_scf": ["33.9 minutes on 32 vCPUs, with 26 GiB", "31.3 minutes on 32 vCPUs, with 26 GiB"]}, {"method": "RPA+ on HSE06's orbitals", "program": "dft", "how": "HSE06's value, plus the change from HSE06 to exact exchange with random-phase correlation and a local short-range correction, evaluated once on HSE06's orbitals. That is for the whole cell of 90 sites at 500 eV, without the cores' correlation, at the one k-point (½, ½, 0).", "known_error": "It missed 18 measured barriers of vacancies in simple salts and oxides by 0.09 eV on average (at worst 0.34 too low). Other k-points moved its change by up to 0.05 eV in five hops in Si and Ge.", "barrier_eV": 2.09, "each_run_with_its_scf": ["50.2 minutes on 32 vCPUs, with 41 GiB", "37.2 minutes on 32 vCPUs, with 41 GiB"]}, {"method": "CCSD(T) embedded in RPA+", "program": "dft", "how": "The value in RPA+ on HSE06's orbitals, plus the change when coupled cluster with singles, doubles and perturbative triples replaces it for 88 electrons on and around 4 La and 7 O, in the same cell and at the same k-point. It keeps about 8 to 11 virtual natural orbitals for each occupied one, with an MP2 correction for more. The rest of the crystal stays in RPA+.", "known_error": "It missed 18 measured barriers of vacancies in simple salts and oxides by 0.09 eV on average (at worst 0.34 too low). A larger region or more virtual orbitals moved it by up to 0.03 eV in five simple closed-shell hops.", "barrier_eV": 2.14, "each_run_with_its_scf_and_rpa": ["211.4 minutes on 60 vCPUs, with 52 GiB", "181.6 minutes on 60 vCPUs, with 51 GiB"]}], "warnings_in_those_runs": {"correlation_precision": "With these settings, the correlated method runs partly below double precision."}, "structures": {"about": "r²SCAN's places in the smaller cell, in Å, of the atoms near the change, at the minimum and then at the saddle, where like atoms are paired by nearness. A star marks CCSD(T)'s region.", "unit_cell_ang": [[3.936, 0.0, 0.0], [-1.968, 3.408, 0.0], [0.0, 0.0, 6.124]], "supercell_ang": [[-5.904, 10.225, 0.0], [-5.904, -10.225, 0.0], [0.0, 6.817, 12.248]], "atoms": ["La* 0.00 0.00 0.00 → 0.00 1.12 -1.45", "O* 0.00 0.01 2.49 → 0.00 0.02 3.35", "O* 2.22 0.97 -1.32 → 2.29 1.11 -1.46", "O* -2.23 0.97 -1.32 → -2.29 1.12 -1.45", "La* 0.00 2.25 3.15 → 0.00 2.30 3.08", "La* 1.95 -1.19 3.17 → 1.98 -1.19 3.14", "La* -1.95 -1.19 3.17 → -1.99 -1.19 3.14", "O* 0.00 2.25 0.67 → 0.00 2.29 0.60", "O* 0.00 -0.15 -3.72 → 0.00 -0.05 -3.51", "O* 1.95 -1.17 0.75 → 2.00 -1.13 0.80", "O* -1.95 -1.17 0.75 → -2.00 -1.13 0.80", "O 0.00 -2.22 -1.44 → 0.00 -2.47 -1.63", "La 0.00 0.00 6.22 → 0.00 -0.01 6.04", "O 1.90 1.15 4.75 → 2.16 1.29 4.78", "O -1.91 1.15 4.75 → -2.16 1.29 4.78", "O 0.00 -2.30 4.62 → 0.00 -2.55 4.72"]}, "run_times": ["r²SCAN relaxation of the crystal, in the DFT code (5 atoms): 18 s on 16 vCPUs (AMD EPYC).", "r²SCAN relaxation, in the DFT code, 4 runs (89 to 239 atoms): 42 to 127 s each on 16 vCPUs (AMD EPYC).", "r²SCAN elastic band, in the DFT code, 2 runs (89 to 239 atoms): 83 to 302 s each on 32 vCPUs (AMD EPYC).", "r²SCAN single point, in the DFT code, 4 runs (89 to 239 atoms): 39 to 134 s each on 16 vCPUs (AMD EPYC).", "HSE06 single point, in the DFT code, 2 runs (89 atoms): 192 to 204 s each on 16 vCPUs (AMD EPYC).", "RPA+ single point on r²SCAN's orbitals, in the DFT code, 2 runs (89 atoms): 1,881 to 2,033 s each on 32 vCPUs (AMD EPYC).", "RPA+ single point on HSE06's orbitals, in the DFT code, 2 runs (89 atoms): 2,233 to 3,014 s each on 32 vCPUs (AMD EPYC).", "CCSD(T) within RPA+ single point on HSE06's orbitals, in the DFT code, 2 runs (89 atoms): 10,898 to 12,684 s each on 60 vCPUs (Intel Xeon)."]}